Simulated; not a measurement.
{"formula": "YCu6O8Br", "space_group": "Fm-3m", "property": "phonon spectrum", "method": {"name": "harmonic phonons by finite displacements in r²SCAN", "program": "The DFT code for the forces and phonopy 4.13 for the interpolation, with our own scripts for the force constants and sums", "known_error": "In our tests on crystals that r²SCAN makes magnetic metals, the highest optical frequency at Γ, without any longitudinal shift, was typically 4% from the measured one and at worst 19% (12 crystals), but it gave a stable ferromagnet (hcp Co) a large imaginary mode in two programs."}, "notes": ["The force constants are from frozen waves at 5 distinct wavevectors, on a superlattice that is at least 12 Å across.", "Its magnetic state has less symmetry than its space group, as has any distortion that comes with it, which can split modes, and where it makes two kinds of one named point, the softer is listed.", "The electrons are smeared by 0.15 eV, which weakens any anomaly that comes from the Fermi surface.", "The sums over the modes are given whether or not the crystal survives to each temperature, and leave out anharmonicity, thermal expansion, the electrons' part and the spins' part.", "The forces are those of its calculated ferrimagnetic order at 0 K.", "The k-points can move a metal's low modes far: in our tests a denser mesh raised one by half in one metal, and made a large imaginary one real in another.", "The spectrum is that of this magnetic state, and weak moments that the real metal lacks could hide an instability.", "An instability that the Fermi surface causes between the calculated wavevectors could be missed, as could a weak one to a uniform strain.", "The Debye temperature is that of a Debye spectrum with the same mean frequency, and can lie far from the usual one, which rests on the sound waves.", "The dispersion's lines are in the reciprocal axes of the conventional cell, and run from Γ up to the wave that doubles the primitive cell. A point with * is interpolated, which is least sure for the lowest branches, and can make a real mode imaginary. The moments make some equivalent directions unlike. Each line is only one of those, and its indices don't say which.", "The remaining notes are on the crystal's structure and ground state.", "Without a U, r²SCAN can turn an insulating oxide or halide with moments into a metal.", "r²SCAN can give a metal moments that are too large, or that the real one lacks, and can choose the wrong order."], "caution": "Some of these results are doubtful; see the notes after them.", "values": {"has_imaginary_modes": false, "highest_frequency_cm-1": 583, "optical_frequencies_at_gamma_cm-1": [66, 71, 72, 127, 132, 133, 137, 144, 153, 154, 155, 202, 208, 209, 219, 221, 223, 317, 330, 330, 331, 347, 383, 387, 400, 401, 419, 426, 449, 452, 460, 467, 472, 475, 488, 494, 508, 508, 538, 553, 555, 561, 562, 574, 583], "frequencies_at_zone_boundary_cm-1": {"L": [62, 67, 72, 77, 79, 112, 115, 131, 149, 150, 152, 174, 174, 177, 184, 188, 195, 201, 213, 221, 278, 289, 290, 313, 377, 380, 393, 401, 413, 438, 455, 462, 468, 468, 469, 483, 490, 492, 494, 514, 527, 534, 538, 538, 538, 551, 562, 569], "X": [64, 68, 72, 101, 107, 126, 128, 132, 133, 137, 143, 165, 168, 173, 180, 185, 209, 218, 250, 257, 269, 269, 271, 274, 343, 388, 418, 425, 435, 450, 463, 468, 471, 473, 476, 484, 485, 486, 488, 512, 514, 528, 539, 541, 548, 551, 565, 570]}, "dispersion_cm-1": {"(ζ, 0, 0)": {"ζ = 0": [0, 0, 0, 66, 71, 72, 127, 132, 133, 137, 144, 153, 154, 155, 202, 208, 209, 219, 221, 223, 317, 330, 330, 331, 347, 383, 387, 400, 401, 419, 426, 449, 452, 460, 467, 472, 475, 488, 494, 508, 508, 539, 553, 555, 561, 562, 574, 583], "ζ = 1/2*": [55, 57, 66, 72, 75, 114, 129, 136, 137, 140, 148, 150, 161, 165, 189, 191, 208, 210, 227, 228, 285, 303, 304, 308, 380, 395, 397, 412, 428, 433, 439, 445, 460, 464, 470, 479, 481, 497, 505, 507, 513, 536, 542, 549, 550, 556, 567, 575], "ζ = 1": [65, 69, 70, 105, 106, 129, 129, 132, 138, 143, 144, 161, 169, 171, 182, 184, 209, 213, 256, 257, 258, 266, 267, 272, 385, 403, 405, 440, 444, 452, 456, 463, 473, 481, 482, 483, 485, 488, 512, 517, 523, 526, 527, 537, 543, 552, 556, 565]}, "(ζ, ζ, 0)": {"ζ = 0": [0, 0, 0, 66, 71, 72, 127, 132, 133, 137, 144, 153, 154, 155, 202, 208, 209, 219, 221, 223, 317, 330, 330, 331, 347, 383, 387, 400, 401, 419, 426, 449, 452, 460, 467, 472, 475, 488, 494, 508, 508, 539, 553, 555, 561, 562, 574, 583], "ζ = 1/2*": [61, 68, 70, 73, 87, 124, 125, 129, 133, 144, 152, 162, 164, 167, 183, 197, 206, 207, 218, 240, 268, 288, 292, 299, 354, 393, 407, 412, 415, 433, 458, 463, 466, 468, 474, 479, 484, 491, 497, 502, 523, 531, 536, 540, 546, 551, 566, 569], "ζ = 1": [64, 68, 72, 101, 107, 126, 128, 132, 133, 137, 143, 165, 168, 173, 180, 185, 209, 218, 250, 257, 269, 269, 271, 274, 343, 388, 418, 425, 435, 450, 463, 468, 471, 473, 476, 484, 485, 486, 488, 512, 514, 528, 539, 541, 548, 551, 565, 570]}, "(ζ, ζ, ζ)": {"ζ = 0": [0, 0, 0, 66, 71, 72, 127, 132, 133, 137, 144, 153, 154, 155, 202, 208, 209, 219, 221, 223, 317, 330, 330, 331, 347, 383, 387, 400, 401, 419, 426, 449, 452, 460, 467, 472, 475, 488, 494, 508, 508, 539, 553, 555, 561, 562, 574, 583], "ζ = 1/4*": [44, 44, 66, 69, 72, 101, 125, 129, 133, 147, 149, 153, 158, 161, 200, 201, 205, 212, 216, 221, 297, 309, 309, 321, 359, 393, 400, 400, 407, 427, 433, 447, 456, 464, 467, 474, 489, 494, 504, 505, 512, 534, 548, 551, 552, 554, 568, 577], "ζ = 1/2": [62, 67, 72, 77, 79, 112, 115, 131, 149, 150, 152, 174, 174, 177, 184, 188, 195, 201, 213, 221, 278, 289, 290, 313, 377, 380, 393, 401, 413, 438, 455, 462, 468, 468, 469, 483, 490, 492, 494, 514, 527, 534, 538, 538, 538, 551, 562, 569]}}, "density_of_states": {"bin_width_cm-1": 40, "percent_of_modes": [0, 8, 4, 13, 8, 8, 4, 5, 0, 4, 7, 13, 10, 12, 4]}, "mean_frequency_cm-1": 327, "mean_frequency_by_element_cm-1": {"Y": 193, "Cu": 228, "Br": 68, "O": 450}, "debye_temperature_of_the_mean_frequency_K": 627, "widest_gap_cm-1": 12, "branch_groups": [{"branches": 24, "range_cm-1": [0, 331], "kinetic_energy_percent": {"Cu": 65, "Br": 12, "Y": 12, "O": 11}}, {"branches": 24, "range_cm-1": [343, 583], "kinetic_energy_percent": {"O": 89, "Cu": 10}}], "zero_point_energy_meV_per_atom": 60.8, "vibrational_free_energy_meV_per_atom": {"50 K": 61, "100 K": 59, "200 K": 48, "298 K": 30, "600 K": -62, "1000 K": -240}, "vibrational_entropy_J_per_K_mol_atoms": {"50 K": 1.7, "100 K": 5.7, "200 K": 14.0, "298 K": 21.2, "600 K": 36.5, "1000 K": 48.7}, "isochoric_heat_capacity_J_per_K_mol_atoms": {"50 K": 3.5, "100 K": 8.5, "200 K": 15.9, "298 K": 19.8, "600 K": 23.4, "1000 K": 24.4}, "isochoric_specific_heat_at_298_K_J_per_g_K": 0.466, "mean_on_site_force_constant_N_per_m": {"Y": 231, "Cu": 253, "Br": 23, "O": 202}, "rms_displacement_along_one_axis_at_298_K_Å": {"Y": 0.066, "Cu": 0.072, "Br": 0.143, "O": 0.075}, "rms_displacement_along_one_axis_at_0_K_Å": {"Y": 0.034, "Cu": 0.039, "Br": 0.056, "O": 0.052}}, "structure": {"cell": {"a": 9.197}, "sites": [["Y", "4a", 0, 0, 0], ["Cu", "24d", 0, 0.25, 0.25], ["Br", "4b", 0.5, 0.5, 0.5], ["O", "32f", 0.1446, 0.1446, 0.1446]], "relaxed_in": "r²SCAN", "starting_structure": "a guess, made by putting other elements into another crystal's structure, and relaxing or resizing it with learned potentials"}, "ground_state": {"method": "r²SCAN", "program": "dft", "energy_above_hull_meV_per_atom": 0, "magnetic_order": "ferrimagnetic"}, "notes_on_the_results": {"notes": ["The zone's boundary is listed only where a wave doubles the cell. The softest mode there has 100% of its kinetic energy on Br, and moves the atoms mostly across the wavevector. Br moves furthest.", "It's calculated as a metal, without LO–TO splitting, so if the real crystal has a gap, the top of each band of modes may be too low.", "The remaining notes are on the crystal's structure and ground state.", "In its magnetic order, a distortion strains the crystal by up to 0.3% and shifts atoms by up to 0.03 Å, which is averaged out in the structure that is given."]}, "run_times": {"this_property": ["r²SCAN single point, 72 runs (spin-polarised): from 18 s (16 atoms, 6×6×6 k-mesh) to 6.2 min (32 atoms, 108 k-points) on 16 vCPUs (Intel Xeon), summing to 2.3 h.", "phonopy, phonon spectrum and thermal properties from given force constants (16 atoms): 2 s on 4 vCPUs (AMD EPYC).", "phonopy, phonon density of states from given force constants (16 atoms): 2 s on 4 vCPUs (AMD EPYC).", "phonopy, phonon dispersion from given force constants (16 atoms): 1 s on 4 vCPUs (AMD EPYC).", "Together these used 37 vCPU-hours."]}}